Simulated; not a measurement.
{"formula": "Sr6TiRu2O12", "space_group": "C2/m", "property": "magnetic ground state among collinear orders", "method": {"name": "r²SCAN", "program": "dft", "known_error": "On insulators without a U in our tests, it told rightly whether a magnet has a net moment or is an antiferromagnet in 124 of 135, missed measured ordered moments by 0.4 μB on average, and gave an order to 9 of 22 that really have none. Its competing phases and elements may have used one too. Put on one zero, their energies agreed within 0.13 meV per atom in nine of ten, but about one magnetic run in fifty ended in another state."}, "notes": ["The moments are spins alone, and a site's is that within a sphere whose radius is about 0.4 of its atom's shortest bond. That holds only a third to three quarters of a 4d or 5d ion's spin.", "A label such as O1 counts that element's sites, in the structure's order."], "caution": "Some of these results are doubtful; see the notes after them.", "values": {"magnetic_order": "antiferromagnetic", "kind_of_order_is_decided_in_this_method": true, "net_moment_μB_per_formula_unit": 0.0, "site_moments_μB": {"Ru": [1.04, -1.04], "O1": [0.24, -0.24, 0.21, -0.21, 0.0], "O3": [0.04, -0.04], "O4": [0.04, -0.04], "O5": [0.12, -0.12, 0.07, -0.07, 0.03, -0.03]}, "list_of_orders": [{"order": "the ground state's order (spins opposed in 1/4 of the Ru–Ru pairs at 3.89 Å, half at 5.50 Å and 1/5 at 6.89 Å)", "energy_meV_per_magnetic_atom": -5.6}, {"order": "parallel spins", "energy_meV_per_magnetic_atom": 0}, {"order": "spins opposed in none of the Ru–Ru pairs at 3.89 Å, 1/3 at 5.50 Å and 1/5 at 6.89 Å", "energy_meV_per_magnetic_atom": 1.4}, {"order": "spins opposed in none of the Ru–Ru pairs at 3.89 Å, 1/3 at 5.50 Å and 4/5 at 6.89 Å", "energy_meV_per_magnetic_atom": 8.0}, {"order": "spins opposed in all of the Ru–Ru pairs at 3.89 Å, none at 5.50 Å and 2/5 at 6.89 Å", "energy_meV_per_magnetic_atom": 109}]}, "structure": {"cell": {"a": 16.484, "b": 5.491, "c": 6.904, "beta": 113.44}, "sites": [["Sr", "4i", 0.1177, 0, 0.707], ["Sr", "4i", 0.2154, 0, 0.2919], ["Sr", "4i", 0.4517, 0, 0.7088], ["Ti", "2a", 0, 0, 0], ["Ru", "4i", 0.333, 0, 0.9999], ["O", "4e", 0.25, 0.25, 0], ["O", "4i", 0.0525, 0, 0.3161], ["O", "4i", 0.2804, 0, 0.676], ["O", "4i", 0.3885, 0, 0.3234], ["O", "8j", 0.0829, 0.2486, 0.0002]], "relaxed_in": "r²SCAN", "starting_structure": "a guess, made by putting other elements into another crystal's structure, and relaxing or resizing it with learned potentials"}, "ground_state": {"method": "r²SCAN", "program": "dft", "energy_above_hull_meV_per_atom": 0}, "notes_on_the_results": {"notes": ["By their coarse meshes of k-points, the list's energies can be several meV off.", "Spins are opposed in 1/4 of the Ru–Ru pairs at 3.88 Å and in half at 5.50 Å. The pairs that O bridges at over 140° are Ru–O–Ru at 3.88 Å (180°), 1/4 opposed.", "This is the lowest state found from 14 collinear starts. The list's distances and energies, per Ru, are from rougher runs with fewer k-points, on the structure to which parallel spins first relaxed. With the two compared states relaxed and with the full k-points, this state lies 9.5 meV per Ru below parallel spins. The list leaves out further states, from +8.6 up.", "Parallel spins gain 14.7 meV per Ru by a distortion that changes the crystal's symmetry, to which an opposed order led, and the comparison allows for that.", "In its magnetic order, a distortion strains the crystal by up to 0.2% and shifts atoms by up to 0.04 Å, which is averaged out in the structure that is given. Before that averaging, Ru has 6 O at 1.93 to 2.05 Å.", "Without a U, the gap in r²SCAN of a compound with moments on an open d shell can be several times too narrow.", "The ground state leaves out spin–orbit coupling, which is strong on Ru, and can change or remove the moments, and with them the order and any gap."]}}